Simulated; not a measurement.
{"series": "Adsorption of N2H4 on β-Ga₂O₃(010)", "what_changes": "how the surface is ended", "about": "These values are gathered from the members' own records, and the series may have further members that aren't given here. A pair of members is compared in the methods that have both. The methods disagree on it if two put it in opposite orders, each by more than any stated margin, and it's otherwise too close to tell if one is within that margin. Signs are counted likewise. A percentage is null where the mean size is within the margin. Agreement between methods doesn't show that they're right.", "quantities": [{"quantity": "adsorption energy, in eV", "methods_and_checks": ["Plane-wave PAW DFT, with one adsorbate in a periodic slab's cell. A learned potential proposed the poses, r²SCAN+rVV10 relaxed the best, and the other functionals took its lowest structure, which they relaxed again on metals and left as it was elsewhere, so another form may be lower in them. Each value is for the lowest structure found in which the adsorbate stays whole, counted from the clean slab and the free adsorbate, and is negative for binding. A member that reacted in every start, or in effect in its lowest structure, is missing. Reactions weren't searched for and no barrier was calculated, so a member with no remark on a lower product may be only metastable too. Members can also differ in their cell, as each one's coverage shows, and unlike surfaces in their slab's thickness and in how fully they're ended."], "members": [{"member": "bare β-Ga₂O₃(010)", "note": "0.7 per nm²; N bonded to the surface's Ga at 2.08 Å, hydrogen-bonded; counted from a metastable form of the clean slab", "r²SCAN+rVV10": -3.26, "rev-vdW-DF2": -2.94, "RPBE-D3": -2.7, "HSE06-D3": -3.14, "ωB97M-V": -3.21}, {"member": "fluorinated β-Ga₂O₃(010), with 2.9 terminal F and 8.7 bridging F per nm²", "note": "0.7 per nm²; N bonded to the surface's Ga at 2.00 Å, hydrogen-bonded, with 1 Ga–F bond of the slab opened; counted from a metastable form of the clean slab; its class is unchecked against measurements", "r²SCAN+rVV10": -2.32, "rev-vdW-DF2": -2.08, "RPBE-D3": -1.93, "HSE06-D3": -2.19, "ωB97M-V": -2.2}, {"member": "hydroxylated β-Ga₂O₃(010), with 5.8 terminal OH and 5.8 bridging OH per nm²", "note": "0.7 per nm²; N bonded to the surface's Ga at 2.11 Å, hydrogen-bonded; counted from a metastable form of the clean slab; its class is unchecked against measurements", "r²SCAN+rVV10": -1.57, "rev-vdW-DF2": -1.36, "RPBE-D3": -1.37, "HSE06-D3": -1.41, "ωB97M-V": -1.49}], "agreement": {"margin": 0.05, "all methods": {"on_each_member's_sign": {"agree": 3, "disagree": 0}, "on_each_pair's_order": {"agree": 3, "disagree": 0}}, "rev-vdW-DF2 against r²SCAN+rVV10": {"on_each_member's_sign": {"agree": 3, "disagree": 0}, "on_each_pair's_order": {"agree": 3, "disagree": 0}, "mean_difference": 0.257, "mean_absolute_difference_as_percent_of_the_mean_size": 10.8, "mean_absolute_difference_in_changes_between_members_as_percent_of_their_mean_size": 6.5}, "RPBE-D3 against r²SCAN+rVV10": {"on_each_member's_sign": {"agree": 3, "disagree": 0}, "on_each_pair's_order": {"agree": 3, "disagree": 0}, "mean_difference": 0.383, "mean_absolute_difference_as_percent_of_the_mean_size": 16.1, "mean_absolute_difference_in_changes_between_members_as_percent_of_their_mean_size": 21.3}, "HSE06-D3 against r²SCAN+rVV10": {"on_each_member's_sign": {"agree": 3, "disagree": 0}, "on_each_pair's_order": {"agree": 3, "disagree": 0}, "mean_difference": 0.137, "mean_absolute_difference_as_percent_of_the_mean_size": 5.7, "mean_absolute_difference_in_changes_between_members_as_percent_of_their_mean_size": 2.4}, "ωB97M-V against r²SCAN+rVV10": {"on_each_member's_sign": {"agree": 3, "disagree": 0}, "on_each_pair's_order": {"agree": 3, "disagree": 0}, "mean_difference": 0.0833, "mean_absolute_difference_as_percent_of_the_mean_size": 3.5, "mean_absolute_difference_in_changes_between_members_as_percent_of_their_mean_size": 4.1}}}]}